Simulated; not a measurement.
{"series": "Adsorption of AlEt3 on bixbyite In₂O₃(111)", "what_changes": "how the surface is ended", "about": "These values are gathered from the members' own records, and the series may have further members that aren't given here. A pair of members is compared in the methods that have both. The methods disagree on it if two put it in opposite orders, each by more than any stated margin, and it's otherwise too close to tell if one is within that margin. Signs are counted likewise. A percentage is null where the mean size is within the margin. Agreement between methods doesn't show that they're right.", "quantities": [{"quantity": "adsorption energy, in eV", "methods_and_checks": ["Plane-wave PAW DFT, with one adsorbate in a periodic slab's cell. A learned potential proposed the poses, r²SCAN+rVV10 relaxed the best, and the other functionals took its lowest structure, which they relaxed again on metals and left as it was elsewhere, so another form may be lower in them. Each value is for the lowest structure found in which the adsorbate stays whole, counted from the clean slab and the free adsorbate, and is negative for binding. A member that reacted in every start, or in effect in its lowest structure, is missing. Reactions weren't searched for and no barrier was calculated, so a member with no remark on a lower product may be only metastable too. Members can also differ in their cell, as each one's coverage shows, and unlike surfaces in their slab's thickness and in how fully they're ended."], "members": [{"member": "bare bixbyite In₂O₃(111)", "note": "0.6 per nm²; Al bonded to the surface's O at 1.82 Å; counted from the monomer, though its vapour can be largely dimers; the search also met a lower product of a reaction, at -3.41 eV in r²SCAN+rVV10; that product may have a partly filled band, so its energy may depend more than usual on the coverage; its class is unchecked against measurements; its own record has a doubt", "r²SCAN+rVV10": -2.61, "rev-vdW-DF2": -2.07, "RPBE-D3": -1.88, "HSE06-D3": -2.7, "ωB97M-V": -2.64}, {"member": "fluorinated bixbyite In₂O₃(111), with 3.4 bridging F per nm²", "note": "0.6 per nm²; Al bonded to the surface's O at 1.82 Å; counted from the monomer, though its vapour can be largely dimers; the search also met a lower product of a reaction, at -3.55 eV in r²SCAN+rVV10; that product may have a partly filled band, so its energy may depend more than usual on the coverage; its class is unchecked against measurements; its own record has a doubt", "r²SCAN+rVV10": -2.29, "rev-vdW-DF2": -1.81, "RPBE-D3": -1.63, "HSE06-D3": -2.33, "ωB97M-V": -2.3}, {"member": "hydroxylated bixbyite In₂O₃(111), with 3.4 bridging OH per nm²", "note": "0.6 per nm²; Al bonded to the surface's O at 1.86 Å; counted from the monomer, though its vapour can be largely dimers; the search also met a lower product of a reaction, at -3.07 eV in r²SCAN+rVV10; that product may have a partly filled band, so its energy may depend more than usual on the coverage; its class is unchecked against measurements; its own record has a doubt", "r²SCAN+rVV10": -2.29, "rev-vdW-DF2": -1.81, "RPBE-D3": -1.7, "HSE06-D3": -2.37, "ωB97M-V": -2.32}], "agreement": {"margin": 0.05, "all methods": {"on_each_member's_sign": {"agree": 3, "disagree": 0}, "on_each_pair's_order": {"agree": 2, "disagree": 0, "too_close_to_tell": 1}}, "rev-vdW-DF2 against r²SCAN+rVV10": {"on_each_member's_sign": {"agree": 3, "disagree": 0}, "on_each_pair's_order": {"agree": 2, "disagree": 0, "too_close_to_tell": 1}, "mean_difference": 0.5, "mean_absolute_difference_as_percent_of_the_mean_size": 20.9, "mean_absolute_difference_in_changes_between_members_as_percent_of_their_mean_size": 18.8}, "RPBE-D3 against r²SCAN+rVV10": {"on_each_member's_sign": {"agree": 3, "disagree": 0}, "on_each_pair's_order": {"agree": 2, "disagree": 0, "too_close_to_tell": 1}, "mean_difference": 0.66, "mean_absolute_difference_as_percent_of_the_mean_size": 27.5, "mean_absolute_difference_in_changes_between_members_as_percent_of_their_mean_size": 43.7}, "HSE06-D3 against r²SCAN+rVV10": {"on_each_member's_sign": {"agree": 3, "disagree": 0}, "on_each_pair's_order": {"agree": 2, "disagree": 0, "too_close_to_tell": 1}, "mean_difference": -0.07, "mean_absolute_difference_as_percent_of_the_mean_size": 2.9, "mean_absolute_difference_in_changes_between_members_as_percent_of_their_mean_size": 15.6}, "ωB97M-V against r²SCAN+rVV10": {"on_each_member's_sign": {"agree": 3, "disagree": 0}, "on_each_pair's_order": {"agree": 2, "disagree": 0, "too_close_to_tell": 1}, "mean_difference": -0.0233, "mean_absolute_difference_as_percent_of_the_mean_size": 1.0, "mean_absolute_difference_in_changes_between_members_as_percent_of_their_mean_size": 6.3}}}]}